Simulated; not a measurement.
{"series": "The cleavage of fcc Cu, with Li on Cu sites, 1 in 4 cells", "what_changes": "the plane", "about": "These values are gathered from the members' own records, and the series may have further members that aren't given here. A pair of members is compared in the methods that have both. The methods disagree on it if two put it in opposite orders, each by more than any stated margin, and it's otherwise too close to tell if one is within that margin. Signs are counted likewise. A percentage is null where the mean size is within the margin. Agreement between methods doesn't show that they're right.", "quantities": [{"quantity": "the change in the relaxed work of separation, in eV for each guest", "methods_and_checks": ["The work of separation is the energy to part the crystal at a cut, per unit area, and so is the sum of the two new faces' energies. The rigid one moves the two sides apart with no atom relaxed, and the traction is its slope with the opening. The relaxed work's change for each guest is the guest's energy on the new face less that in the crystal, which is the segregation energy in Rice and Wang's theory of embrittlement. A negative one weakens the crystal. The number of guests is fixed, as in a fast fracture, and every cell is neutral. r²SCAN relaxed a member in VASP 6.6.1 (a patched build), and any other functional is a single point on its structures, strained to its own lattice but for HSE06 and r²SCAN+rVV10. On the cases calculated so far, the main method missed its check against published measurements, most of them taken from abstracts or at second hand: against solutes' measured enthalpies of segregation to elements' surfaces, the sign was right in 63 of 69. The size was off by 85% (0.33 eV) at the median of 30, and typically 1.7 times the measured one, and the order was right in 87% of the pairs whose measurements differ by over 30%."], "members": [{"member": "(1 1 1)", "r2SCAN": -0.41, "PBEsol": -0.39, "RPBE": -0.2, "r2SCAN+rVV10": -0.5}, {"member": "(1 0 0)", "r2SCAN": -0.64, "PBEsol": -0.64, "RPBE": -0.41, "r2SCAN+rVV10": -0.74}], "agreement": {"margin": 0.03, "all methods": {"on_each_member's_sign": {"agree": 2, "disagree": 0}, "on_each_pair's_order": {"agree": 1, "disagree": 0}}, "PBEsol against r2SCAN": {"on_each_member's_sign": {"agree": 2, "disagree": 0}, "on_each_pair's_order": {"agree": 1, "disagree": 0}, "mean_difference": 0.01, "mean_absolute_difference_as_percent_of_the_mean_size": 1.9, "mean_absolute_difference_in_changes_between_members_as_percent_of_their_mean_size": 8.7}, "RPBE against r2SCAN": {"on_each_member's_sign": {"agree": 2, "disagree": 0}, "on_each_pair's_order": {"agree": 1, "disagree": 0}, "mean_difference": 0.22, "mean_absolute_difference_as_percent_of_the_mean_size": 41.9, "mean_absolute_difference_in_changes_between_members_as_percent_of_their_mean_size": 8.7}, "r2SCAN+rVV10 against r2SCAN": {"on_each_member's_sign": {"agree": 2, "disagree": 0}, "on_each_pair's_order": {"agree": 1, "disagree": 0}, "mean_difference": -0.095, "mean_absolute_difference_as_percent_of_the_mean_size": 18.1, "mean_absolute_difference_in_changes_between_members_as_percent_of_their_mean_size": 4.3}}}, {"quantity": "the change in the peak of the rigid traction, in per cent", "methods_and_checks": ["The work of separation is the energy to part the crystal at a cut, per unit area, and so is the sum of the two new faces' energies. The rigid one moves the two sides apart with no atom relaxed, and the traction is its slope with the opening. The relaxed work's change for each guest is the guest's energy on the new face less that in the crystal, which is the segregation energy in Rice and Wang's theory of embrittlement. A negative one weakens the crystal. The number of guests is fixed, as in a fast fracture, and every cell is neutral. r²SCAN relaxed a member in VASP 6.6.1 (a patched build), and any other functional is a single point on its structures, strained to its own lattice but for HSE06 and r²SCAN+rVV10. On the cases calculated so far, the main method missed its check against published measurements, most of them taken from abstracts or at second hand: against solutes' measured enthalpies of segregation to elements' surfaces, the sign was right in 63 of 69. The size was off by 85% (0.33 eV) at the median of 30, and typically 1.7 times the measured one, and the order was right in 87% of the pairs whose measurements differ by over 30%."], "members": [{"member": "(1 1 1)", "r2SCAN": -7.5, "PBEsol": -7.4, "RPBE": -6.9, "r2SCAN+rVV10": -7.9}, {"member": "(1 0 0)", "r2SCAN": -12.0, "PBEsol": -11.7, "RPBE": -10.7, "r2SCAN+rVV10": -11.8}], "agreement": {"margin": 1.0, "all methods": {"on_each_member's_sign": {"agree": 2, "disagree": 0}, "on_each_pair's_order": {"agree": 1, "disagree": 0}}, "PBEsol against r2SCAN": {"on_each_member's_sign": {"agree": 2, "disagree": 0}, "on_each_pair's_order": {"agree": 1, "disagree": 0}, "mean_difference": 0.2, "mean_absolute_difference_as_percent_of_the_mean_size": 2.1, "mean_absolute_difference_in_changes_between_members_as_percent_of_their_mean_size": 4.4}, "RPBE against r2SCAN": {"on_each_member's_sign": {"agree": 2, "disagree": 0}, "on_each_pair's_order": {"agree": 1, "disagree": 0}, "mean_difference": 0.95, "mean_absolute_difference_as_percent_of_the_mean_size": 9.7, "mean_absolute_difference_in_changes_between_members_as_percent_of_their_mean_size": 15.6}, "r2SCAN+rVV10 against r2SCAN": {"on_each_member's_sign": {"agree": 2, "disagree": 0}, "on_each_pair's_order": {"agree": 1, "disagree": 0}, "mean_difference": -0.1, "mean_absolute_difference_as_percent_of_the_mean_size": 3.1, "mean_absolute_difference_in_changes_between_members_as_percent_of_their_mean_size": 13.3}}}]}